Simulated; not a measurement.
{"formula": "FrAgGeO3", "space_group": "C2/m", "property": "band gap", "method": {"name": "HSE06, without phonons or spin–orbit coupling, but for the values that name the coupling", "program": "dft", "known_error": "In our tests on 80 compounds of Cu or Ag, HSE06 missed the measured gap by 0.35 eV on average, and was usually too narrow."}, "notes": ["The change that spin–orbit coupling makes to the gap is from HSE06 made self-consistent with it.", "Coordinates of k are in the reciprocal axes of the conventional cell.", "The remaining notes are on the crystal's structure and ground state.", "Nearly all the compounds of Fr from which the hull is built are copies of like elements' compounds, so a missing competing phase is likelier than usual."], "structure": {"cell": {"a": 13.278, "b": 6.29, "c": 7.641, "beta": 120.66}, "sites": [["Fr", "4i", 0.1912, 0, 0.7064], ["Ag", "4g", 0, 0.2448, 0], ["Ge", "4i", 0.4545, 0, 0.6165], ["O", "4i", 0.3975, 0, 0.3429], ["O", "8j", 0.0808, 0.2636, 0.3121]], "relaxed_in": "r²SCAN", "starting_structure": "a guess, made by putting other elements into another crystal's structure, with its cell estimated from like compounds, by learned potentials and a fit to DFT's volumes"}, "values": {"band_gap_eV": 3.1, "gap_type": "indirect", "valence_top_at": "zone-boundary point k = (1, 0, −0.5)", "conduction_bottom_at": "Γ", "least_direct_gap_eV": 3.17, "least_direct_gap_at": "Γ", "band_gap_with_spin_orbit_eV": 3.08, "least_direct_gap_with_spin_orbit_eV": 3.14}, "ground_state": {"method": "r²SCAN", "program": "dft", "energy_above_hull_meV_per_atom": 29, "band_gap_eV": 2.18, "band_gap_with_spin_orbit_eV": 2.16, "magnetic_order": "none"}, "run_times": {"this_property": ["HSE06 single point with band energies (12 atoms, 36 k-points, bands at 4 k-points): 29 s on 32 vCPUs (Intel Xeon).", "HSE06 single point with band energies (12 atoms, 16 k-points, bands at 1 k-point): 6 s on 16 vCPUs (AMD EPYC).", "HSE06+SOC single point with band energies (12 atoms, 16 k-points, bands at 1 k-point): 4.8 min on 32 vCPUs (Intel Xeon).", "Together these used 2.9 vCPU-hours."]}}